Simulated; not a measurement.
{"formula": "Ba5H(BO3)3", "space_group": "C222_1", "property": "orbital make-up of the electronic states", "method": {"name": "r²SCAN, with Löwdin's projections of the states", "program": "our DFT code", "known_error": "In our tests on 61 crystals, our DFT code and VASP agreed within 0.05 eV on a centre and 1 point on a share nine times in ten, but another choice of orbitals often changes a share by 10 to 60% of itself, and typically moves a centre by 0.1 eV, or by 0.3 for an early metal's d and 0.7 for a metal's p."}, "notes": ["Our DFT code projects the states on free atoms' orbitals, made orthogonal by Löwdin's method, and our own script averages over energy, so counts and shares are approximate.", "A shell's centre is the mean energy of the middle 80% of its filled states, over all its element's atoms, and its marks are the means around their 10% and 90% points. Its count includes its share of the bonds, so a formally empty shell has one too.", "What a shell has below the lowest energy that is counted, as in the 2s bands of N, O and F, is left out, so its count can be short.", "Energies are from the valence-band top, and states are counted down to −12 eV, or −17 for Ba 5p. A shell may have gaps between its marks, so its centre is a mean and needn't be a level. Weight in a distant band can pull a mark far out, and the centre too.", "The shares of the highest filled and the lowest empty state are means over any states that are degenerate with them. Those within 0.3 eV can differ, since a flatter band nearby can outweigh that state.", "The rest of the states lies in shells that aren't named, such as most elements' outer s, or in no orbital, as between the atoms. At the lowest empty state it is so large that the named shells are a poor description. Most metals' empty p shells aren't projected on, so their neighbours' counts and shares take in part of that weight.", "The empty d shell of Ba is projected on for the shares, and not for the counts.", "The d shell of Ba is wide enough to take in part of the neighbours' states, so its weight in the filled states can be too high.", "These states are calculated without spin–orbit coupling, which would split Ba 5p.", "The remaining notes are on the crystal's structure and ground state.", "The gap in r²SCAN is typically 20 to 30% too narrow, by our tests."], "structure": {"cell": {"a": 10.403, "b": 14.939, "c": 7.676}, "sites": [["Ba", "4a", 0.233, 0, 0], ["Ba", "4b", 0, 0.3645, 0.25], ["Ba", "4b", 0, 0.6432, 0.25], ["Ba", "8c", 0.1263, 0.125, 0.5411], ["H", "4b", 0, 0.0368, 0.25], ["B", "4a", 0.6322, 0, 0], ["B", "8c", 0.1989, 0.2112, 0.966], ["O", "4a", 0.4985, 0, 0], ["O", "8c", 0.1217, 0.1506, 0.8796], ["O", "8c", 0.1497, 0.2937, 0.0129], ["O", "8c", 0.174, 0.3101, 0.5041], ["O", "8c", 0.1976, 0.4968, 0.8438]], "relaxed_in": "r²SCAN", "starting_structure": "a guess, made by putting other elements into another crystal's structure, and relaxing or resizing it with learned potentials"}, "values": {"filled_shells": {"Ba 5p": {"electrons_per_atom": 5.9, "centre_eV": -10.83, "lower_mark_eV": -11.2, "upper_mark_eV": -9.7}, "H 1s": {"electrons_per_atom": 1.7, "centre_eV": -0.26, "lower_mark_eV": -1.2, "upper_mark_eV": -0.1}, "B 2p": {"electrons_per_atom": 1.1, "centre_eV": -3.85, "lower_mark_eV": -5.7, "upper_mark_eV": -3.3}, "O 2p": {"electrons_per_atom": 5.2, "centre_eV": -2.33, "lower_mark_eV": -5.0, "upper_mark_eV": -0.6}}, "shares_within_0.3_eV_of_the_valence_band_top_percent": {"O 2p": 63, "H 1s": 23, "Ba 5d": 9, "the rest": 5}, "shares_within_0.3_eV_of_the_conduction_band_bottom_percent": {"Ba 5d": 58, "O 2p": 4, "B 2p": 2, "H 1s": 1, "the rest": 36}, "shares_of_the_highest_filled_state_percent": {"O 2p": 95, "Ba 5d": 2, "the rest": 3}, "shares_of_the_lowest_empty_state_percent": {"Ba 5d": 52, "O 2p": 2, "H 1s": 1, "B 2p": 1, "the rest": 44}}, "ground_state": {"method": "r²SCAN", "program": "our DFT code", "energy_above_hull_meV_per_atom": 0, "magnetic_order": "none"}, "notes_on_the_results": {"notes": ["The highest energy at which Ba 5p holds most of the states is −10.39 eV, and the next band begins 4.70 eV above that."]}, "run_times": {"this_property": ["Our DFT code, r²SCAN single point with density of states, 2 runs (36 atoms, 36 k-points, 392-point k-mesh for the density of states): 3.4 to 5.6 min each on 16 vCPUs (Intel Xeon).", "Of these, the runs added for the analysis of the shells (methods run: r²SCAN) used 89 vCPU-minutes.", "Of these, the runs added for the analysis of the band edges (methods run: r²SCAN) used 54 vCPU-minutes.", "A calculation may also rest on runs that weren't added for it."]}}